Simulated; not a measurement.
{"formula": "BiIrF8", "space_group": "P2_1/m", "property": "phonon spectrum", "method": {"name": "harmonic phonons by finite displacements in r²SCAN+rVV10", "program": "Our DFT code for the forces and phonopy 4.13 for the interpolation, with our own scripts for the force constants and sums", "known_error": "In our tests of r²SCAN, 11 of 136 crystals with a measured structure had an imaginary mode, and in 7 crystals whose lowest mode was at 20i to 73i cm⁻¹, VASP's lay within 9 cm⁻¹ of it."}, "notes": ["The force constants are from frozen waves at 8 distinct wavevectors, on a superlattice that is at least 12 Å across.", "The LO–TO splitting is from Born charges and ε∞ found by perturbation theory in our DFT code with PBEsol+U, on the crystal as relaxed in PBEsol+U, with a U of 2.5 eV on Ir, so the longitudinal modes and the highest frequency are less sure than the rest.", "The optical frequencies at Γ are without the shift of the longitudinal modes.", "The zone's boundary is listed only where a wave doubles the cell.", "The dispersion's lines are in the reciprocal axes of the conventional cell, and run from Γ up to the wave that doubles the primitive cell. A point with * is interpolated, which is least sure for the lowest branches, and can make a real mode imaginary. At ζ = 0 the longitudinal modes have their shift for that direction.", "A negative frequency is an imaginary one.", "Wavevectors q are in the reciprocal axes of the conventional cell.", "The vibrations are calculated without spin–orbit coupling, which can shift them with such heavy atoms.", "The remaining notes are on the crystal's structure and ground state.", "Without a U, the gap in r²SCAN+rVV10 of a compound with moments on an open d shell can be several times too narrow.", "The magnetic orders were compared without spin–orbit coupling, which is strong on Ir, and can change which is lowest.", "r²SCAN+rVV10 can choose the wrong magnetic order, or give one to a crystal that really has none."], "caution": "Some of these results are doubtful; see the notes after them.", "values": {"has_imaginary_modes": true, "most_imaginary_frequency_cm-1": -19, "most_imaginary_at": "q = (1/2, 0, 0)", "highest_frequency_cm-1": 695, "optical_frequencies_at_gamma_cm-1": [38, 49, 59, 61, 61, 64, 70, 77, 82, 94, 102, 103, 124, 144, 149, 152, 161, 162, 186, 191, 199, 202, 204, 207, 211, 212, 233, 239, 240, 244, 250, 250, 260, 271, 276, 284, 291, 307, 317, 323, 324, 324, 395, 402, 431, 533, 534, 581, 583, 611, 620, 656, 662, 663, 663, 683, 687], "highest_longitudinal_frequency_at_gamma_cm-1": 692, "frequencies_at_zone_boundary_cm-1": {"q = (1/2, 0, 0)": [-19, 26, 32, 47, 48, 52, 56, 68, 72, 79, 84, 89, 93, 96, 99, 129, 136, 147, 159, 162, 169, 179, 191, 192, 197, 211, 212, 213, 216, 233, 236, 242, 243, 246, 250, 257, 260, 277, 289, 302, 308, 318, 324, 328, 341, 397, 399, 421, 536, 542, 586, 604, 624, 628, 658, 659, 663, 673, 690, 692], "q = (1/2, 0, 1/2)": [-11, 29, 38, 43, 44, 59, 59, 72, 75, 76, 80, 82, 88, 100, 105, 130, 132, 148, 161, 162, 166, 177, 185, 194, 197, 209, 210, 221, 222, 236, 236, 243, 244, 245, 246, 250, 259, 280, 286, 300, 308, 322, 322, 327, 328, 398, 399, 440, 549, 554, 582, 586, 612, 623, 657, 660, 665, 667, 687, 691], "q = (0, 0, 1/2)": [11, 30, 30, 43, 48, 57, 59, 66, 73, 83, 85, 91, 94, 94, 103, 133, 144, 149, 153, 154, 154, 187, 200, 201, 202, 208, 211, 216, 221, 233, 239, 242, 245, 250, 252, 255, 262, 279, 283, 294, 307, 319, 323, 325, 330, 396, 402, 423, 533, 542, 584, 605, 632, 637, 657, 660, 661, 671, 684, 687], "q = (1/2, 1/2, 0)": [30, 30, 42, 42, 61, 61, 66, 66, 75, 75, 79, 79, 83, 83, 124, 124, 138, 138, 163, 163, 175, 175, 194, 194, 206, 206, 212, 212, 233, 233, 243, 243, 249, 249, 262, 262, 281, 281, 291, 291, 315, 315, 328, 328, 369, 369, 402, 402, 538, 538, 591, 591, 615, 615, 660, 660, 678, 678, 695, 695], "q = (0, 1/2, 0)": [32, 32, 38, 38, 51, 51, 67, 67, 71, 71, 80, 80, 83, 83, 131, 131, 135, 135, 164, 164, 170, 170, 198, 198, 206, 206, 216, 216, 235, 235, 244, 244, 250, 250, 259, 259, 287, 287, 289, 289, 314, 314, 321, 321, 387, 387, 407, 407, 533, 533, 581, 581, 612, 612, 660, 660, 684, 684, 690, 690], "q = (0, 1/2, 1/2)": [35, 35, 46, 46, 50, 50, 69, 69, 77, 77, 82, 82, 86, 86, 132, 132, 136, 136, 155, 155, 177, 177, 196, 196, 210, 210, 219, 219, 235, 235, 243, 243, 250, 250, 258, 258, 282, 282, 291, 291, 312, 312, 320, 320, 372, 372, 403, 403, 536, 536, 594, 594, 615, 615, 659, 659, 682, 682, 689, 689], "q = (1/2, 1/2, 1/2)": [38, 38, 42, 42, 58, 58, 69, 69, 71, 71, 77, 77, 81, 81, 130, 130, 136, 136, 162, 162, 170, 170, 196, 196, 208, 208, 218, 218, 233, 233, 243, 243, 250, 250, 262, 262, 271, 271, 287, 287, 317, 317, 325, 325, 372, 372, 404, 404, 548, 548, 584, 584, 613, 613, 661, 661, 676, 676, 690, 690]}, "dispersion_cm-1": {"(ζ, 0, 0)": {"ζ = 0": [0, 0, 0, 38, 49, 59, 61, 61, 67, 70, 77, 82, 98, 102, 103, 124, 148, 149, 152, 161, 162, 186, 194, 199, 202, 204, 209, 211, 212, 233, 239, 240, 247, 250, 250, 260, 271, 276, 291, 291, 307, 317, 323, 324, 336, 395, 402, 435, 534, 538, 581, 611, 614, 627, 656, 662, 663, 669, 687, 691], "ζ = 1/4*": [16, 18, 27, 40, 49, 53, 55, 63, 67, 74, 82, 92, 92, 98, 103, 125, 143, 148, 155, 162, 166, 186, 187, 197, 200, 209, 211, 211, 215, 233, 238, 241, 245, 247, 251, 259, 265, 277, 289, 298, 307, 318, 323, 326, 338, 396, 400, 428, 535, 540, 584, 606, 620, 628, 657, 661, 663, 670, 689, 691], "ζ = 1/2": [-19, 26, 32, 47, 48, 52, 56, 68, 72, 79, 84, 89, 93, 96, 99, 129, 136, 147, 159, 162, 169, 179, 191, 192, 197, 211, 212, 213, 216, 233, 236, 242, 243, 246, 250, 257, 260, 277, 289, 302, 308, 318, 324, 328, 341, 397, 399, 421, 536, 542, 586, 604, 624, 628, 658, 659, 663, 673, 690, 692]}, "(0, ζ, 0)": {"ζ = 0": [0, 0, 0, 38, 49, 61, 61, 64, 70, 72, 77, 82, 94, 102, 103, 124, 144, 149, 152, 161, 162, 191, 195, 202, 204, 207, 211, 212, 233, 239, 240, 244, 249, 250, 260, 271, 275, 284, 284, 291, 307, 317, 323, 324, 370, 395, 402, 431, 533, 534, 581, 583, 611, 620, 662, 663, 663, 683, 687, 692], "ζ = 1/4*": [17, 18, 33, 43, 47, 57, 58, 68, 71, 71, 79, 79, 90, 96, 114, 127, 140, 145, 155, 163, 165, 184, 196, 202, 205, 207, 212, 215, 234, 237, 241, 245, 250, 250, 260, 264, 277, 286, 288, 300, 301, 317, 321, 324, 377, 397, 397, 424, 533, 533, 581, 582, 611, 616, 659, 662, 676, 683, 685, 693], "ζ = 1/2": [32, 32, 38, 38, 51, 51, 67, 67, 71, 71, 80, 80, 83, 83, 131, 131, 135, 135, 164, 164, 170, 170, 198, 198, 206, 206, 216, 216, 235, 235, 244, 244, 250, 250, 259, 259, 287, 287, 289, 289, 314, 314, 321, 321, 387, 387, 407, 407, 533, 533, 581, 581, 612, 612, 660, 660, 684, 684, 690, 690]}, "(0, 0, ζ)": {"ζ = 0": [0, 0, 0, 38, 49, 59, 61, 61, 69, 70, 77, 82, 97, 102, 103, 124, 149, 152, 156, 161, 162, 186, 199, 202, 204, 204, 207, 211, 212, 233, 239, 240, 246, 250, 253, 260, 271, 276, 285, 291, 307, 317, 323, 324, 333, 395, 402, 432, 534, 546, 581, 611, 617, 643, 656, 662, 663, 666, 684, 687], "ζ = 1/4*": [14, 15, 27, 37, 51, 53, 62, 64, 71, 74, 84, 86, 95, 98, 104, 128, 148, 151, 152, 158, 159, 186, 199, 203, 203, 207, 209, 212, 216, 233, 239, 240, 246, 250, 253, 256, 266, 278, 285, 292, 307, 318, 323, 325, 331, 395, 402, 427, 533, 544, 583, 607, 625, 641, 657, 661, 662, 669, 684, 687], "ζ = 1/2": [11, 30, 30, 43, 48, 57, 59, 66, 73, 83, 85, 91, 94, 94, 103, 133, 144, 149, 153, 154, 154, 187, 200, 201, 202, 208, 211, 216, 221, 233, 239, 242, 245, 250, 252, 255, 262, 279, 283, 294, 307, 319, 323, 325, 330, 396, 402, 423, 533, 542, 584, 605, 632, 637, 657, 660, 661, 671, 684, 687]}}, "density_of_states": {"bin_width_cm-1": 40, "percent_of_modes": [4, 13, 7, 7, 8, 11, 12, 7, 5, 3, 2, 0, 0, 3, 3, 4, 6, 4], "percent_imaginary": 0.1}, "mean_frequency_cm-1": null, "zero_point_energy_meV_per_atom": null, "vibrational_entropy_J_per_K_mol_atoms": null, "isochoric_heat_capacity_J_per_K_mol_atoms": null}, "structure": {"cell": {"a": 6.268, "b": 6.779, "c": 7.02, "beta": 106.42}, "sites": [["Bi", "2e", 0.0719, 0.25, 0.4335], ["Ir", "2e", 0.6986, 0.25, 0.8106], ["F", "2e", 0.445, 0.25, 0.8993], ["F", "2e", 0.5038, 0.25, 0.5486], ["F", "2e", 0.8947, 0.25, 0.0759], ["F", "2e", 0.9732, 0.25, 0.729], ["F", "4f", 0.1996, 0.5368, 0.6063], ["F", "4f", 0.2906, 0.0229, 0.1928]], "relaxed_in": "r²SCAN+rVV10", "starting_structure": "a guess, made by putting other elements into another crystal's structure, and relaxing or resizing it with learned potentials"}, "ground_state": {"method": "r²SCAN+rVV10", "program": "our DFT code", "energy_above_hull_meV_per_atom": 8, "magnetic_order": "antiferromagnetic"}, "notes_on_the_results": {"notes": ["There are imaginary modes at 2 of the 8 wavevectors that were calculated. The lowest calculated mode is 19i cm⁻¹ at q = (1/2, 0, 0). It has 100% of its kinetic energy on F. F moves furthest. So the crystal would probably distort at 0 K, unless zero-point motion prevents it. Heat can make such a structure stable, which harmonic phonons can't show.", "The sums over the modes don't count as values, since they need every mode to be real. With every imaginary mode taken as a real one of the same size, the sums over the zone give a mean frequency of 279 cm⁻¹, a zero-point energy of 51.9 meV per atom, and at 298 K an entropy of 27.8 and a heat capacity of 20.7 J/(K·mol of atoms). The lowest gap in the spectrum runs from 440 to 532 cm⁻¹.", "The forces are those of its calculated antiferromagnetic order at 0 K."]}, "run_times": {"this_property": ["Our DFT code, r²SCAN+rVV10 single point, 151 runs (spin-polarised): from 39 s (20 atoms, 192 k-points) to 7.4 min (40 atoms, 96 k-points) on 16 vCPUs, summing to 8.7 h.", "Our DFT code, PBEsol+U single point, 4 runs (20 atoms, spin-polarised): from 15 s to 26 s (both of those: 3×3×3 k-mesh, light settings) on 4 vCPUs (Intel Xeon), summing to 88 s.", "Our DFT code, PBEsol+U single point (20 atoms, 192 k-points, spin-polarised): 34 s on 16 vCPUs (Intel Xeon).", "Our DFT code, PBEsol+U search for the lowest filling of the orbitals, 2 runs (20 atoms, 12 k-points, spin-polarised, light settings): 23 to 83 s each on 4 vCPUs (Intel Xeon).", "Our DFT code, PBEsol+U relaxation, 2 runs (20 atoms, spin-polarised): 68 s (72 k-points, 11 steps) and 73 s (150 k-points, 2 steps) on 16 vCPUs (Intel Xeon).", "Our DFT code, PBEsol+U single point with band energies, 2 runs (20 atoms, 150 k-points, spin-polarised): 71 s (bands at 59 k-points) and 1.9 min (bands at 138 k-points) on 16 vCPUs (Intel Xeon).", "Our DFT code, PBEsol+U DFPT permittivity and Born charges with their ground state (20 atoms, 72 k-points, further k-points of its own for the field's response, spin-polarised): 1.7 min on 16 vCPUs (Intel Xeon).", "phonopy, phonon spectrum and thermal properties from given force constants (20 atoms): 6 s on 4 vCPUs (AMD EPYC).", "phonopy, phonon density of states from given force constants (20 atoms): 3 s on 4 vCPUs (AMD EPYC).", "phonopy, phonon dispersion from given force constants (20 atoms): 2 s on 4 vCPUs (AMD EPYC).", "Together these used 142 vCPU-hours."]}}